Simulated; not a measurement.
{"formula": "FrLu3F10", "space_group": "P3m1", "property": "relaxed structure and formation energy", "method": {"name": "r²SCAN", "program": "dft", "known_error": "On oxides and halides in our tests, it missed measured formation enthalpies by 0.07 eV per atom and volumes by 1% on average."}, "notes": ["A learned potential took the relaxation's first steps, and DFT finished it. No distortion of lower symmetry was looked for, except any that an order of spins or orbitals brings, so the crystal may be unstable against one.", "The values with spin–orbit coupling rest on a further run, with no atom moved. All the others leave it out.", "The hull is built from a list of measured and predicted phases of these elements, in the same method. Most of those were relaxed by a learned potential and then loosely by DFT, which in a few left the potential's cell as it was.", "A label such as F1 counts that element's sites, in the structure's order.", "Nearly all the compounds of Fr from which the hull is built are copies of like elements' compounds, so a missing competing phase is likelier than usual.", "r²SCAN puts Lu's filled 4f levels above fluorine's 2p band, so a fluoride's gap can be too narrow in r²SCAN. In our tests two Lu fluorides' gaps lay 1.2 to 1.3 eV under those with Y in place of Lu, against 0.2 to 0.3 in HSE06.", "Francium has no stable isotope, so this crystal is radioactive.", "The gap of a halide in r²SCAN is typically 25 to 35% too narrow, by our tests.", "With spin–orbit coupling a gap in r²SCAN is usually too narrow, so it needn't be nearer the real one than the gap without."], "values": {"formation_energy_eV_per_atom": -4.19, "energy_above_hull_meV_per_atom": 0, "band_gap_eV": 6.76, "gap_is_direct": true, "least_direct_gap_eV": 6.76, "density_g_per_cm3": 6.61, "volume_Å3_per_atom": 16.82, "magnetic_order": "none", "formation_energy_with_spin_orbit_eV_per_atom": -4.185, "band_gap_with_spin_orbit_eV": 6.18, "least_direct_gap_with_spin_orbit_eV": 6.18, "dimensions_of_bonding": 3, "is_polar": true, "nearest_neighbours_Å": {"Lu–F": 2.14, "Fr–F": 3.12}, "neighbours": {"Fr": "9 F (3 at 3.12, 3 at 3.23 and 3 at 3.50 Å) [3 more F at 3.82 Å]", "Lu": "7 F at 2.14 to 2.24 Å", "F1": "3 Lu at 2.24 Å", "F2": "2 Lu at 2.23 Å (114° apart) and 2 Fr at 3.12 and 3.23 Å", "F3": "2 Lu at 2.14 and 2.15 Å (174° apart)", "F4": "2 Lu at 2.15 Å (157° apart) and 1 Fr at 3.50 Å"}, "shortest_distances_of_other_pairs_Å": {"Lu–Lu": 3.74}, "lowest_mixture_of_other_formulas": [{"formula": "LuF3", "space_group": "Pnma", "share_of_atoms": 0.762, "formation_energy_eV_per_atom": -4.392, "structure_is_by_analogy": true}, {"formula": "Fr3LuF6", "space_group": "I4/m", "share_of_atoms": 0.238, "formation_energy_eV_per_atom": -3.493, "structure_is_by_analogy": true}], "energy_above_that_mixture_meV_per_atom": -12}, "structure": {"cell": {"a": 7.965, "c": 4.287}, "sites": [["Fr", "1a", 0, 0, 0], ["Lu", "3d", 0.49, 0.51, 0.4514], ["F", "1b", "1/3", "2/3", 0.312], ["F", "3d", 0.1696, 0.8304, 0.5191], ["F", "3d", 0.4981, 0.5019, 0.9505], ["F", "3d", 0.7853, 0.2147, 0.4356]], "relaxed_in": "r²SCAN", "before_relaxation": {"source": "a guess, made by putting other elements into another crystal's structure, with its cell estimated from like compounds, by learned potentials and a fit to DFT's volumes", "space_group": "P3m1", "cell": {"a": 8.002, "c": 4.302}, "sites": [["Fr", "1a", 0, 0, 0], ["Lu", "3d", 0.4902, 0.5098, 0.4658], ["F", "1b", "1/3", "2/3", 0.3367], ["F", "3d", 0.1677, 0.8323, 0.5219], ["F", "3d", 0.4955, 0.5045, 0.9639], ["F", "3d", 0.7854, 0.2146, 0.4468]]}}, "notes_on_the_results": {"notes": ["Through its 7 F, Lu shares edges with 2 Lu, and corners with 4 Lu. That count leaves out Fr.", "The formation energy is relative to bcc Fr (a calculated form, as the solid has never been made), hcp Lu (ferromagnetic in r²SCAN, unlike the real metal; the moments lower that metal by about 25 meV per Lu atom) and F₂ molecules.", "Another structure of this formula, one built by analogy with a form of CsLu₃F₁₀, in space group Cmce, lies 2 meV per atom below the crystal, which counts as a tie, and has nearly the same volume.", "The relaxed crystal is itself among the listed phases, one built by analogy with a form of CsLu₃F₁₀.", "No moments survive from a start with parallel spins.", "The band gap is direct, at Γ."]}, "run_times": {"relaxation_and_ground_state": ["The learned potential PET-MAD, first guess at the structure, which DFT may not use (14 atoms): 11 s on 4 vCPUs (Intel Xeon).", "r²SCAN single point, 3 runs (14 atoms): from 16 s (36 k-points) to 72 s (243 k-points) on 4 vCPUs (Intel Xeon), summing to 2.5 min.", "r²SCAN relaxation (14 atoms, 45 k-points, 8 steps): 1.8 min on 4 vCPUs (Intel Xeon).", "r²SCAN single point with band energies, 2 runs (14 atoms, 36 k-points): 28 s (bands at 19 k-points) and 46 s (bands at 49 k-points) on 4 vCPUs (Intel Xeon).", "r²SCAN+SOC single point with band energies, 2 runs (14 atoms, 36 k-points): 79 s (bands at 9 k-points) and 6.1 min (with a search for the band edges over many further k-points) on 16 vCPUs (Intel Xeon).", "Together these used 2.4 vCPU-hours."]}}